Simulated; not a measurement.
{"formula": "Sc5Ir2Sn4", "space_group": "Pbam", "property": "orbital make-up of the electronic states", "method": {"name": "r²SCAN, with Löwdin's projections of the states", "program": "our DFT code", "known_error": "In our tests on 61 crystals, our DFT code and VASP agreed within 0.05 eV on a centre and 1 point on a share nine times in ten, but another choice of orbitals often changes a share by 10 to 60% of itself, and typically moves a centre by 0.1 eV, or by 0.3 for an early metal's d and 0.7 for a metal's p."}, "notes": ["Our DFT code projects the states on free atoms' orbitals, made orthogonal by Löwdin's method, and our own script averages over energy, so counts and shares are approximate.", "A shell's centre is the mean energy of the middle 80% of its filled states, over all its element's atoms, and its marks are the means around their 10% and 90% points. Its count includes its share of the bonds, so a formally empty shell has one too.", "Energies are from the Fermi level, and states are counted down to −12 eV, or −17 for Sc 3d, Sn 5s and Sn 5p. A shell may have gaps between its marks, so its centre is a mean and needn't be a level. Weight in a distant band can pull a mark far out, and the centre too.", "Densities of states are of both spins, and are converged to about 5%, except beside narrow peaks and in dips. Those at the Fermi level are averaged over about 0.1 eV, so beside a steep edge they take in its tail.", "The rest of the states lies in shells that aren't named, such as most elements' outer s, or in no orbital, as between the atoms. Most metals' empty p shells aren't projected on, so their neighbours' counts and shares take in part of that weight.", "The d shell of Sc is wide enough to take in part of the neighbours' states, so its weight in the filled states and at the Fermi level can be too high.", "These states are calculated without spin–orbit coupling, which would split Ir 5d and Sn 5p.", "The remaining notes are on the crystal's structure and ground state.", "r²SCAN can give a metal moments that are too large, or that the real one lacks, and can choose the wrong order."], "caution": "The crystal's structure or ground state is in some doubt; see the notes after the results.", "values": {"filled_shells": {"Sc 3d": {"electrons_per_atom": 1.9, "centre_eV": -2.28, "lower_mark_eV": -5.5, "upper_mark_eV": -0.4}, "Ir 5d": {"electrons_per_atom": 8.1, "centre_eV": -2.98, "lower_mark_eV": -4.2, "upper_mark_eV": -1.5}, "Sn 5s": {"electrons_per_atom": 1.4, "centre_eV": -8.0, "lower_mark_eV": -9.7, "upper_mark_eV": -3.6}, "Sn 5p": {"electrons_per_atom": 3.0, "centre_eV": -3.18, "lower_mark_eV": -6.0, "upper_mark_eV": -1.0}}, "states_at_the_fermi_level_per_eV_per_atom": 0.42, "mean_states_per_eV_per_atom_in_ranges_from_the_fermi_level": {"−1.5 to 0 eV": 0.5, "−0.3 to 0 eV": 0.48, "0 to 0.3 eV": 0.41, "0 to 1.5 eV": 0.67}, "shares_at_the_fermi_level_percent": {"Sc 3d": 47, "Sn 5p": 20, "Ir 5d": 18, "Sn 5s": 4, "the rest": 11}, "states_at_the_fermi_level_per_eV_per_atom_of_its_element": {"Sc 3d": 0.43, "Ir 5d": 0.41, "Sn 5s": 0.048, "Sn 5p": 0.23}}, "structure": {"cell": {"a": 7.706, "b": 17.344, "c": 3.378}, "sites": [["Sc", "2a", 0, 0, 0], ["Sc", "4g", 0.1286, 0.418, 0], ["Sc", "4g", 0.24, 0.2189, 0], ["Ir", "4h", 0.031, 0.3071, 0.5], ["Sn", "4h", 0.0855, 0.8467, 0.5], ["Sn", "4h", 0.2008, 0.5667, 0.5]], "relaxed_in": "r²SCAN", "starting_structure": "a guess, made by putting other elements into another crystal's structure, and relaxing or resizing it with learned potentials"}, "ground_state": {"method": "r²SCAN", "program": "our DFT code", "energy_above_hull_meV_per_atom": 8, "magnetic_order": "antiferromagnetic", "kind_of_order_is_decided_in_this_method": false}, "notes_on_the_results": {"notes": ["Within 1.5 eV of the Fermi level the density of states, per eV and atom and averaged over about 0.1 eV, is highest (1.27) at the upper end of that range. Within 1.5 eV of the Fermi level it is lowest (0.36) at −0.45 eV.", "The remaining notes are on the crystal's structure and ground state.", "The magnetic order is undecided, since the lowest states are too close to rank with confidence."]}, "run_times": {"this_property": ["Our DFT code, r²SCAN single point with density of states (22 atoms, 165 k-points, 684-point k-mesh for the density of states, spin-polarised): 8.7 min on 16 vCPUs (Intel Xeon)."]}}